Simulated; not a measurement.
{"formula": "HfVTe4", "space_group": "C2/m", "property": "altermagnetism and spin splitting", "method": {"name": "r²SCAN+rVV10", "program": "dft", "known_error": "Its classing of a given order agreed with a second analysis for all 137 antiferromagnets in our tests, so it is as sure as the calculated order and structure."}, "notes": ["The values leave out spin–orbit coupling.", "The remaining notes are on the crystal's structure and ground state.", "r²SCAN+rVV10 can give a metal moments that are too large, or that the real one lacks, and can choose the wrong order."], "caution": "The crystal's structure or ground state is in some doubt; see the notes after the results.", "values": {"is_altermagnet": false, "largest_spin_moment_within_a_sphere_μB": 1.76}, "structure": {"cell": {"a": 15.016, "b": 3.811, "c": 6.654, "beta": 116.52}, "sites": [["Hf", "2a", 0, 0, 0], ["V", "2d", 0, 0.5, 0.5], ["Te", "4i", 0.1267, 0, 0.7833], ["Te", "4i", 0.369, 0, 0.6937]], "relaxed_in": "r²SCAN+rVV10", "starting_structure": "a guess, made by putting other elements into a structure that a learned potential had relaxed, and scaling its cell"}, "ground_state": {"method": "r²SCAN+rVV10", "program": "dft", "energy_above_hull_meV_per_atom": 71, "magnetic_order": "antiferromagnetic", "kind_of_order_is_decided_in_this_method": false}, "notes_on_the_results": {"notes": ["In the calculated order, spins are parallel out to 7.67 Å, and opposed in all of the V–V pairs at 7.72 Å and in all at 7.75 Å. The real crystal's pattern can be another.", "It isn't an altermagnet, since a translation takes one spin's atoms to the other's, which makes the two spins' bands the same at every k-point. None of the orders that were searched is one.", "The remaining notes are on the crystal's structure and ground state.", "The magnetic order is undecided, since the lowest states are too close to rank with confidence."]}}